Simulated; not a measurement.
{"series": "Interstitials diffusing along the Σ5 (310)[001] symmetric tilt boundary of RhAl (CsCl type)", "what_changes": "the moving element", "about": "These values are gathered from the members' own records, and the series may have further members that aren't given here. A pair of members is compared in the methods that have both. The methods disagree on it if two put it in opposite orders, each by more than any stated margin, and it's otherwise too close to tell if one is within that margin. Signs are counted likewise. A percentage is null where the mean size is within the margin. Agreement between methods doesn't show that they're right.", "quantities": [{"quantity": "migration barrier in the easiest direction, in eV", "methods_and_checks": ["r²SCAN forms and saddles in the DFT code, from a learned potential's search, with the other methods as single points on those structures, scaled to their own lattices. They're at 0 K, with one defect in a small periodic cell. Each migration barrier counts from the lowest state in its own cell, so a boundary that binds the mover can have a higher one than the crystal and still carry more. A migration barrier leaves out the cost of forming the defect. Antisites weren't sought beside a guest, while one of the host's own defects stands for any small group that was found with that atom less or more. Too few measurements could be compared to pass or fail our migration barriers in conducting compounds. The mean error of r²SCAN was 1.56 eV for 3 loosely measured activation energies of guests in films of TiN (205% of their size, with all of ours too high). Such measurements disagree widely, and a film may have open gaps between its grains."], "members": [{"member": "H as an interstitial", "r²SCAN": 0.29, "PBEsol": 0.24, "RPBE": 0.24}, {"member": "B as an interstitial", "r²SCAN": 0.95, "PBEsol": 1.02, "RPBE": 0.87}, {"member": "C as an interstitial", "r²SCAN": 0.67, "PBEsol": 0.58, "RPBE": 0.58}, {"member": "N as an interstitial", "r²SCAN": 0.51, "PBEsol": 0.32, "RPBE": 0.45}, {"member": "O as an interstitial", "r²SCAN": 1.12, "PBEsol": 0.89, "RPBE": 0.95}, {"member": "F as an interstitial", "r²SCAN": 0.91, "PBEsol": 0.78, "RPBE": 0.75}, {"member": "the Al interstitial", "r²SCAN": 1.28, "PBEsol": 1.29, "RPBE": 1.15}, {"member": "the Rh interstitial", "r²SCAN": 1.99, "PBEsol": 1.96, "RPBE": 1.82}], "agreement": {"margin": 0.05, "all methods": {"on_each_member's_sign": {"agree": 8, "disagree": 0}, "on_each_pair's_order": {"agree": 26, "disagree": 1, "too_close_to_tell": 1}}, "PBEsol against r²SCAN": {"on_each_member's_sign": {"agree": 8, "disagree": 0}, "on_each_pair's_order": {"agree": 26, "disagree": 1, "too_close_to_tell": 1}, "mean_difference": -0.08, "mean_absolute_difference_as_percent_of_the_mean_size": 10.4, "mean_absolute_difference_in_changes_between_members_as_percent_of_their_mean_size": 20.1}, "RPBE against r²SCAN": {"on_each_member's_sign": {"agree": 8, "disagree": 0}, "on_each_pair's_order": {"agree": 27, "disagree": 0, "too_close_to_tell": 1}, "mean_difference": -0.114, "mean_absolute_difference_as_percent_of_the_mean_size": 11.8, "mean_absolute_difference_in_changes_between_members_as_percent_of_their_mean_size": 9.7}}}, {"quantity": "segregation energy of the lowest state, in eV (negative where it's bound)", "methods_and_checks": [{"for": ["H as an interstitial", "C as an interstitial", "N as an interstitial"], "about": "r²SCAN forms and saddles in the DFT code, from a learned potential's search, with the other methods as single points on those structures, scaled to their own lattices. They're at 0 K, with one defect in a small periodic cell. Each migration barrier counts from the lowest state in its own cell, so a boundary that binds the mover can have a higher one than the crystal and still carry more. A migration barrier leaves out the cost of forming the defect. Antisites weren't sought beside a guest, while one of the host's own defects stands for any small group that was found with that atom less or more. Too few measurements could be compared to pass or fail our migration barriers in conducting compounds. The mean error of r²SCAN was 1.56 eV for 3 loosely measured activation energies of guests in films of TiN (205% of their size, with all of ours too high). Such measurements disagree widely, and a film may have open gaps between its grains."}, {"for": ["B as an interstitial", "O as an interstitial", "F as an interstitial", "the Al interstitial", "the Rh interstitial"], "about": "r²SCAN forms and saddles in the DFT code, from a learned potential's search, with the other methods as single points on those structures, scaled to their own lattices. They're at 0 K, with one defect in a small periodic cell. Each migration barrier counts from the lowest state in its own cell, so a boundary that binds the mover can have a higher one than the crystal and still carry more. A migration barrier leaves out the cost of forming the defect. Antisites weren't sought beside a guest, while one of the host's own defects stands for any small group that was found with that atom less or more. Too few measurements could be compared to pass or fail our migration barriers in conducting compounds. The mean error of r²SCAN was 1.56 eV for 3 loosely measured activation energies of guests in films of TiN (205% of their size, with all of ours too high). Such measurements disagree widely, and a film may have open gaps between its grains. The perfect crystal's energy, from which a segregation energy counts, is corrected to a cell of 432 sites, by r²SCAN's change there, in every method. "}], "members": [{"member": "H as an interstitial", "r²SCAN": -1.47, "PBEsol": -1.42, "RPBE": -1.3}, {"member": "B as an interstitial", "r²SCAN": -4.55, "PBEsol": -4.56, "RPBE": -4.0}, {"member": "C as an interstitial", "r²SCAN": -2.96, "PBEsol": -2.86, "RPBE": -2.52}, {"member": "N as an interstitial", "r²SCAN": -2.76, "PBEsol": -2.61, "RPBE": -2.44}, {"member": "O as an interstitial", "r²SCAN": -2.87, "PBEsol": -2.74, "RPBE": -2.57}, {"member": "F as an interstitial", "r²SCAN": -3.08, "PBEsol": -3.04, "RPBE": -2.82}, {"member": "the Al interstitial", "r²SCAN": -7.18, "PBEsol": -6.98, "RPBE": -6.4}, {"member": "the Rh interstitial", "r²SCAN": -6.36, "PBEsol": -6.19, "RPBE": -5.69}], "agreement": {"margin": 0.05, "all methods": {"on_each_member's_sign": {"agree": 8, "disagree": 0}, "on_each_pair's_order": {"agree": 27, "disagree": 0, "too_close_to_tell": 1}}, "PBEsol against r²SCAN": {"on_each_member's_sign": {"agree": 8, "disagree": 0}, "on_each_pair's_order": {"agree": 28, "disagree": 0}, "mean_difference": 0.104, "mean_absolute_difference_as_percent_of_the_mean_size": 2.7, "mean_absolute_difference_in_changes_between_members_as_percent_of_their_mean_size": 3.9}, "RPBE against r²SCAN": {"on_each_member's_sign": {"agree": 8, "disagree": 0}, "on_each_pair's_order": {"agree": 27, "disagree": 0, "too_close_to_tell": 1}, "mean_difference": 0.436, "mean_absolute_difference_as_percent_of_the_mean_size": 11.2, "mean_absolute_difference_in_changes_between_members_as_percent_of_their_mean_size": 11.4}}}, {"quantity": "migration barrier in the easiest direction less the perfect crystal's, in eV", "methods_and_checks": ["r²SCAN forms and saddles in the DFT code, from a learned potential's search, with the other methods as single points on those structures, scaled to their own lattices. They're at 0 K, with one defect in a small periodic cell. Each migration barrier counts from the lowest state in its own cell, so a boundary that binds the mover can have a higher one than the crystal and still carry more. A migration barrier leaves out the cost of forming the defect. Antisites weren't sought beside a guest, while one of the host's own defects stands for any small group that was found with that atom less or more. Too few measurements could be compared to pass or fail our migration barriers in conducting compounds. The mean error of r²SCAN was 1.56 eV for 3 loosely measured activation energies of guests in films of TiN (205% of their size, with all of ours too high). Such measurements disagree widely, and a film may have open gaps between its grains."], "members": [{"member": "H as an interstitial", "r²SCAN": -0.05, "PBEsol": -0.12, "RPBE": -0.09}, {"member": "B as an interstitial", "r²SCAN": 0.31, "PBEsol": 0.46, "RPBE": 0.28}, {"member": "C as an interstitial", "r²SCAN": 0.11, "PBEsol": 0.05, "RPBE": 0.11}, {"member": "N as an interstitial", "r²SCAN": 0.28, "PBEsol": 0.2, "RPBE": 0.3}, {"member": "O as an interstitial", "r²SCAN": 0.67, "PBEsol": 0.63, "RPBE": 0.58}, {"member": "F as an interstitial", "r²SCAN": 0.25, "PBEsol": 0.29, "RPBE": 0.22}, {"member": "the Al interstitial", "r²SCAN": 1.09, "PBEsol": 1.09, "RPBE": 0.97}, {"member": "the Rh interstitial", "r²SCAN": 1.45, "PBEsol": 1.42, "RPBE": 1.34}], "agreement": {"margin": 0.05, "all methods": {"on_each_member's_sign": {"agree": 6, "disagree": 0, "too_close_to_tell": 2}, "on_each_pair's_order": {"agree": 26, "disagree": 1, "too_close_to_tell": 1}}, "PBEsol against r²SCAN": {"on_each_member's_sign": {"agree": 6, "disagree": 0, "too_close_to_tell": 2}, "on_each_pair's_order": {"agree": 26, "disagree": 0, "too_close_to_tell": 2}, "mean_difference": -0.0113, "mean_absolute_difference_as_percent_of_the_mean_size": 11.2, "mean_absolute_difference_in_changes_between_members_as_percent_of_their_mean_size": 14.1}, "RPBE against r²SCAN": {"on_each_member's_sign": {"agree": 7, "disagree": 0, "too_close_to_tell": 1}, "on_each_pair's_order": {"agree": 26, "disagree": 0, "too_close_to_tell": 2}, "mean_difference": -0.05, "mean_absolute_difference_as_percent_of_the_mean_size": 10.5, "mean_absolute_difference_in_changes_between_members_as_percent_of_their_mean_size": 10.3}}}, {"quantity": "activation energy of that mover's dilute flux in the easiest direction less the perfect crystal's, in eV (with the segregation energy counted)", "methods_and_checks": [{"for": ["H as an interstitial", "C as an interstitial", "N as an interstitial"], "about": "r²SCAN forms and saddles in the DFT code, from a learned potential's search, with the other methods as single points on those structures, scaled to their own lattices. They're at 0 K, with one defect in a small periodic cell. Each migration barrier counts from the lowest state in its own cell, so a boundary that binds the mover can have a higher one than the crystal and still carry more. A migration barrier leaves out the cost of forming the defect. Antisites weren't sought beside a guest, while one of the host's own defects stands for any small group that was found with that atom less or more. Too few measurements could be compared to pass or fail our migration barriers in conducting compounds. The mean error of r²SCAN was 1.56 eV for 3 loosely measured activation energies of guests in films of TiN (205% of their size, with all of ours too high). Such measurements disagree widely, and a film may have open gaps between its grains."}, {"for": ["B as an interstitial", "O as an interstitial", "F as an interstitial", "the Al interstitial", "the Rh interstitial"], "about": "r²SCAN forms and saddles in the DFT code, from a learned potential's search, with the other methods as single points on those structures, scaled to their own lattices. They're at 0 K, with one defect in a small periodic cell. Each migration barrier counts from the lowest state in its own cell, so a boundary that binds the mover can have a higher one than the crystal and still carry more. A migration barrier leaves out the cost of forming the defect. Antisites weren't sought beside a guest, while one of the host's own defects stands for any small group that was found with that atom less or more. Too few measurements could be compared to pass or fail our migration barriers in conducting compounds. The mean error of r²SCAN was 1.56 eV for 3 loosely measured activation energies of guests in films of TiN (205% of their size, with all of ours too high). Such measurements disagree widely, and a film may have open gaps between its grains. The perfect crystal's energy, from which a segregation energy counts, is corrected to a cell of 432 sites, by r²SCAN's change there, in every method. "}], "members": [{"member": "H as an interstitial", "r²SCAN": -1.51, "PBEsol": -1.54, "RPBE": -1.39}, {"member": "B as an interstitial", "r²SCAN": -4.24, "PBEsol": -4.1, "RPBE": -3.72}, {"member": "C as an interstitial", "r²SCAN": -2.86, "PBEsol": -2.8, "RPBE": -2.41}, {"member": "N as an interstitial", "r²SCAN": -2.47, "PBEsol": -2.41, "RPBE": -2.14}, {"member": "O as an interstitial", "r²SCAN": -2.21, "PBEsol": -2.11, "RPBE": -1.99}, {"member": "F as an interstitial", "r²SCAN": -2.83, "PBEsol": -2.75, "RPBE": -2.6}, {"member": "the Al interstitial", "r²SCAN": -6.09, "PBEsol": -5.89, "RPBE": -5.43}, {"member": "the Rh interstitial", "r²SCAN": -4.92, "PBEsol": -4.77, "RPBE": -4.35}], "agreement": {"margin": 0.05, "all methods": {"on_each_member's_sign": {"agree": 8, "disagree": 0}, "on_each_pair's_order": {"agree": 27, "disagree": 0, "too_close_to_tell": 1}}, "PBEsol against r²SCAN": {"on_each_member's_sign": {"agree": 8, "disagree": 0}, "on_each_pair's_order": {"agree": 27, "disagree": 0, "too_close_to_tell": 1}, "mean_difference": 0.095, "mean_absolute_difference_as_percent_of_the_mean_size": 3.0, "mean_absolute_difference_in_changes_between_members_as_percent_of_their_mean_size": 4.6}, "RPBE against r²SCAN": {"on_each_member's_sign": {"agree": 8, "disagree": 0}, "on_each_pair's_order": {"agree": 27, "disagree": 0, "too_close_to_tell": 1}, "mean_difference": 0.388, "mean_absolute_difference_as_percent_of_the_mean_size": 11.4, "mean_absolute_difference_in_changes_between_members_as_percent_of_their_mean_size": 12.8}}}]}